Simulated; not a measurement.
{"formula": "Cs5Au2Po", "space_group": "I4/mcm", "property": "orbital make-up of the electronic states", "method": {"name": "r²SCAN, with Löwdin's projections of the states", "program": "our DFT code", "known_error": "In our tests on 61 crystals, our DFT code and VASP agreed within 0.05 eV on a centre and 1 point on a share nine times in ten, but another choice of orbitals often changes a share by 10 to 60% of itself, and typically moves a centre by 0.1 eV, or by 0.3 for an early metal's d and 0.7 for a metal's p."}, "notes": ["Our DFT code projects the states on free atoms' orbitals, made orthogonal by Löwdin's method, and our own script averages over energy, so counts and shares are approximate.", "A shell's centre is the mean energy of the middle 80% of its filled states, over all its element's atoms, and its marks are the means around their 10% and 90% points. Its count includes its share of the bonds, so a formally empty shell has one too.", "Energies are from the Fermi level, and states are counted down to −12 eV, or −17 for Cs 5p and Po 6p. A shell may have gaps between its marks, so its centre is a mean and needn't be a level. Weight in a distant band can pull a mark far out, and the centre too.", "Densities of states are of both spins, and are converged to about 5%, except beside narrow peaks and in dips. Those at the Fermi level are averaged over about 0.1 eV, so beside a steep edge they take in its tail.", "The empty d shell of Cs isn't projected on, though those of Ca, Sr and Ba are. So the other atoms' figures take in part of that weight, and can read up to about a fifth higher than they would beside one of those three.", "These states are calculated without spin–orbit coupling, which would split Au 5d, Cs 5p and Po 6p.", "The remaining notes are on the crystal's structure and ground state.", "Nearly all the compounds of Po from which the hull is built are copies of like elements' compounds, so a missing competing phase is likelier than usual."], "caution": "Some of these results are doubtful; see the notes after them.", "structure": {"cell": {"a": 9.539, "c": 17.438}, "sites": [["Cs", "4c", 0, 0, 0], ["Cs", "16l", 0.1798, 0.6798, 0.1387], ["Au", "8h", 0.3931, 0.8931, 0], ["Po", "4a", 0, 0, 0.25]], "relaxed_in": "r²SCAN", "starting_structure": "a guess, made by putting other elements into another crystal's structure, with its cell estimated from like compounds, by learned potentials and a fit to DFT's volumes"}, "values": {"filled_shells": {"Cs 5p": {"electrons_per_atom": 6.0, "centre_eV": -11.02, "lower_mark_eV": -11.6, "upper_mark_eV": -10.8}, "Au 5d": {"electrons_per_atom": 9.9, "centre_eV": -4.41, "lower_mark_eV": -5.0, "upper_mark_eV": -4.0}, "Po 6p": {"electrons_per_atom": 5.3, "centre_eV": -2.51, "lower_mark_eV": -2.7, "upper_mark_eV": -2.4}}, "states_at_the_fermi_level_per_eV_per_atom": 0.68, "mean_states_per_eV_per_atom_in_ranges_from_the_fermi_level": {"−1.5 to 0 eV": 0.084, "−0.3 to 0 eV": 0.31, "0 to 0.3 eV": 1.01, "0 to 1.5 eV": 0.91}, "shares_at_the_fermi_level_percent": {"Po 6p": 4, "the rest": 95}, "states_at_the_fermi_level_per_eV_per_atom_of_its_element": {"Au 5d": 0.01, "Po 6p": 0.24}}, "ground_state": {"method": "r²SCAN", "program": "our DFT code", "energy_above_hull_meV_per_atom": 4, "magnetic_order": "none"}, "notes_on_the_results": {"notes": ["Within 1.5 eV of the Fermi level the density of states, per eV and atom and averaged over about 0.1 eV, is highest (1.42) at +1.05 eV. It stays above half of that from +0.83 to +1.48 eV. Unaveraged, it is under 0.002, as in a gap or a very light band, from about −2.24 to −0.79 eV.", "The rest of the states lies in shells that aren't named, such as most elements' outer s, or in no orbital, as between the atoms. At the Fermi level it is so large that the named shells are a poor description. Most metals' empty p shells aren't projected on, so their neighbours' counts and shares take in part of that weight."]}, "run_times": {"this_property": ["Our DFT code, r²SCAN single point with density of states (16 atoms, 5×5×5 k-mesh, 8×8×8 k-mesh for the density of states): 96 s on 16 vCPUs (Intel Xeon)."]}}